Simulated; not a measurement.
{"material": "Fm-3m CoO(100) on I4₁/amd HfSiO₄(110)", "family": "junctions of semiconductors and insulators", "design": {"substrate": "HfSiO4", "film": "CoO", "fit": 1}, "method": "One abrupt interface between two stoichiometric slabs in vacuum, at 0 K, with the film strained to the substrate. Indices are on the axes of each space group's standard setting. Each crystal was relaxed beforehand in r²SCAN+rVV10 in VASP. The learned potential PET-MAD ranked its faces and endings, and with D3 chose the arrangement, and but for magnetic metals and some other magnets set the film's thinning and inner displacements and each slab's far face, which DFT holds as they are. r²SCAN+rVV10 in our DFT code (PAW, 480 eV, dipole correction) relaxed up to 6 Å on each side of the interface, and the same atoms of each slab alone, for up to three pairs of endings. The values are those of the pair with the highest work of separation less the cost of its two cuts, which is the potential's less what the bare slabs gain in DFT. Band edges are those of the unstrained bulk crystals in HSE06, plus any spin–orbit shift from r²SCAN in VASP, lined up by the atoms' potentials in each slab's middle, and followed to the interface along any field there.", "check_against_measurements": {"summary": "The valence offsets were compared with published measurements on 103 pairs, whatever face was measured, and the conduction offsets on 40, many of them derived from measured gaps. They were 0.91 and 0.93 eV off (root mean square). Half of the valence offsets were within 0.38 eV, but 19 missed by over 1 eV, and the worst by 3.9 eV. Sorted afterwards, those with a face that is said to be made neutral by a partly filled plane, or with a warning of a field, did no better than predicting no change, and those with a gap of over 6 eV were about 1.2 eV off. The work and the dipole are unchecked. About a fifth of the library was added after this comparison: most of its magnets, ordered alloys and semimetals, every crystal of over 24 atoms, and those with Pr, Nd or a noble gas.", "properties": {"valence offset": {"bar": "missed, with a mean error in a change of 0.92 eV, against a bar of 0.35 and 1.76 for predicting no change", "least_change_taken_as_resolved": "0.95 eV"}, "conduction offset": {"bar": "missed, with a mean error in a change of 0.70 eV, against a bar of 0.35 and 1.42 for predicting no change", "least_change_taken_as_resolved": "0.95 eV"}}}, "known_limit": "Our DFT code often warns that a k-mesh, which is shifted off Γ, lacks the crystal's symmetry. For 107 bulk crystals with that warning, the HSE06 gaps were within 0.1 eV of VASP's. Its effect on the slabs is untested.", "warnings": ["HSE06 can miss a magnet's gap by over 1 eV. It makes those of iron(III)'s and chromium(III)'s oxides too wide, and those of manganese(II)'s compounds too narrow.", "Nothing tests how far the two crystals would react in time, or whether this interface could be grown. Other faces, endings or oxygen contents can give very different values."], "caution": "Some of these results are doubtful; see the notes after them.", "substrate": {"formula": "HfSiO4", "space_group": "I4_1/amd", "lattice_lengths_A": [6.557, 6.557, 5.963], "face": "(110)", "cells_in_the_ending": 1, "outer_planes_before_relaxing": "O₂, HfSi at 0.9 Å, O₂ at 1.7 Å, O₂ at 2.3 Å", "on_the_relaxed_bare_face": "each element's outermost atom lies at a depth of 0.0 Å for O, 0.8 Å for Si and 1.0 Å for Hf", "hse06_gap_eV": 7.29, "r2scan_rvv10_gap_without_spin_orbit_coupling_eV": 6.06, "spin_orbit_coupling_included": true, "bare_ionisation_energy_eV": 9.47, "bare_electron_affinity_eV": 2.18}, "film": {"formula": "CoO", "space_group": "Fm-3m", "lattice_lengths_A": [4.215, 4.215, 4.215], "face": "(100)", "cells_in_the_ending": 1, "outer_planes_before_relaxing": "Co₂O₂, Co₂O₂ at 2.1 Å", "on_the_relaxed_bare_face": "each element's outermost atom lies at a depth of 0.0 Å for O and 0.0 Å for Co", "space_group_note": "The group is that without the spins. The cell was relaxed in a magnetic order of lower symmetry.", "note": "The lattice lengths are the unstrained crystal's, and the bare levels the strained film's.", "hse06_gap_eV": 3.61, "r2scan_rvv10_gap_without_spin_orbit_coupling_eV": 0.82, "spin_orbit_coupling_included": false, "bare_ionisation_energy_eV": 5.27, "bare_electron_affinity_eV": 1.66}, "fit": "3 cells of CoO(100) on 2 of HfSiO₄(110), with [01-1] along [001], in 55.3 Å² and 228 atoms; the film is strained by +3.6% and +0.1% in the plane and −0.9% along its normal", "values": {"valence_offset_eV": 3.18, "conduction_offset_eV": -0.5, "work_of_separation_J_per_m2": 1.1, "shortest_distance_across_A": 2.04, "interface_dipole_eV": -1.02, "alignment": "straddling (type I), with the lower conduction edge in CoO and the higher valence edge in CoO"}, "standard_errors": {}, "definitions": {"valence_offset_eV": "The film's valence edge less the substrate's.", "conduction_offset_eV": "The film's conduction edge less the substrate's.", "work_of_separation_J_per_m2": "The energy to part the interface into two relaxed slabs, with the film still strained.", "shortest_distance_across_A": "The shortest distance between an atom of the substrate and one of the film.", "interface_dipole_eV": "How far joining raises the film's levels against the substrate's, from where a common vacuum level puts them."}, "search": ["the learned potential PET-MAD, with D3's dispersion, relaxed 32 placings, and has a work of separation of 1.10 J/m² for this one", "HfSiO₄ ends, before relaxing and in one cell of its face, in O₂, HfSi at 0.9 Å, O₂ at 1.7 Å, O₂ at 2.3 Å", "CoO ends, before relaxing and in one cell of its face, in Co₂O₂, Co₂O₂ at 2.1 Å", "the potential has no spin, and was given Mg in place of Co"], "other_endings": [], "bonding": "shortest distance across 2.04 Å (Co–O, the film's atom first); contacts within 1.17 times their covalent radii and 0.7 Å of both atoms' shortest: Co–O 7.2 per nm² at 2.04–2.08 Å, O–Hf 1.8 per nm² at 2.09 Å", "magnetism": ["bulk CoO is antiferromagnetic, with 2.6 µB on Co, which came lowest from 3 collinear starts in VASP's r²SCAN before it was relaxed; longer and non-collinear orders weren't tried, and the real crystal's may differ", "in our DFT code's spheres, which differ from VASP's, its magnetic atoms nearest the interface have 2.3 to 2.5 µB on Co, against 2.5 µB on Co at the bare face; inside the slab they have 2.5 µB on Co", "CoO's cells are counted as magnetic ones, and its slab's moments needn't cancel", "with spins started as in the bulk, the joined cell has 0.0 µB, and its parts 0.0"], "moments_of_the_structures_atoms_bohr_magnetons": [-0.0, 0.0, -0.0, 0.0, -0.0, -0.0, -0.0, -0.0, 0.0, -0.0, -0.0, 0.0, 0.0, 0.0, -0.0, 0.0, 0.0, 0.0, 0.0, -0.0, -0.0, 0.0, -0.0, 0.0, 0.0, 0.0, -0.0, 0.0, -0.0, 0.0, 0.0, 0.0, -0.0, -0.0, -0.0, 0.0, -0.0, 0.0, 0.0, -0.0, -0.0, -0.0, 0.0, -0.0, -0.0, -0.0, 0.02, -0.02, -0.0, -0.0, 0.0, -0.0, 0.0, -0.0, 0.0, 0.0, 0.0, 0.0, 0.0, -0.0, 0.0, 0.0, 0.0, -0.0, -0.0, -0.0, 0.0, -0.0, -0.0, 0.0, -0.0, -0.0, -0.0, 0.0, 0.0, 0.0, -0.0, -0.0, 0.0, 0.0, -0.0, 0.0, 0.0, -0.0, 0.0, -0.0, -0.0, -0.0, -0.0, 0.0, -0.0, 0.0, -0.0, -0.0, -0.03, 0.03, 2.48, 0.05, -2.48, -0.05, 2.5, -0.02, -2.5, 0.02, 2.48, 0.0, -2.48, -0.0, 2.49, -0.0, -2.49, 0.0, 2.5, 0.0, -2.5, -0.0, 2.5, 0.0, -2.5, -0.0, 2.5, 0.0, -2.5, 0.0, 2.49, 0.0, -2.49, -0.0, 2.49, 0.0, -2.48, -0.0, 2.49, -0.02, -2.48, -0.01, 2.34, -0.01, -2.5, 0.07, 2.48, 0.05, -2.48, -0.05, 2.5, -0.02, -2.5, 0.02, 2.48, 0.0, -2.48, -0.0, 2.49, -0.0, -2.49, 0.0, 2.5, 0.0, -2.5, -0.0, 2.5, -0.0, -2.5, 0.0, 2.5, 0.0, -2.5, 0.0, 2.5, 0.0, -2.49, 0.0, 2.49, 0.0, -2.49, 0.0, 2.46, 0.01, -2.48, -0.01, 2.49, -0.06, -2.49, 0.03, 2.48, 0.05, -2.48, -0.05, 2.5, -0.02, -2.5, 0.02, 2.48, 0.0, -2.48, -0.0, 2.49, -0.0, -2.49, 0.0, 2.5, 0.0, -2.5, -0.0, 2.5, 0.0, -2.5, 0.0, 2.5, -0.0, -2.5, 0.0, 2.49, 0.0, -2.48, -0.0, 2.49, -0.0, -2.47, 0.01, 2.44, 0.04, -2.44, 0.02, 2.52, -0.04, -2.41, -0.01], "structure": {"cell_A": [[3.225, 5.015, 0.0], [-7.8, 5.015, 0.0], [0.0, 0.0, 56.0]], "symbols": "O O Hf Si O O O O Hf Si O O O O Hf Si O O O O Hf Si O O O O Hf Si O O O O Hf Si O O O O Hf Si O O O O Hf Si O O O O Hf Si O O O O Hf Si O O O O Hf Si O O O O Hf Si O O O O Hf Si O O O O Hf Si O O O O Hf Si O O O O Hf Si O O Co O Co O Co O Co O Co O Co O Co O Co O Co O Co O Co O Co O Co O Co O Co O Co O Co O Co O Co O Co O Co O Co O Co O Co O Co O Co O Co O Co O Co O Co O Co O Co O Co O Co O Co O Co O Co O Co O Co O Co O Co O Co O Co O Co O Co O Co O Co O Co O Co O Co O Co O Co O Co O Co O Co O Co O Co O Co O Co O Co O Co O Co O Co O Co O Co O Co O", "substrate_atoms": 96, "positions_from_the_learned_potential_A": [[-3.63, 6.09, 7.55], [-0.93, 3.93, 7.54], [-5.05, 5.01, 8.6], [-3.43, 7.52, 8.33], [-4.78, 7.23, 9.29], [0.19, 2.81, 9.31], [-6.48, 5.44, 9.98], [1.9, 4.59, 9.99], [1.61, 2.51, 10.8], [-2.29, 5.02, 10.84], [-0.13, 1.36, 11.69], [-4.44, 8.67, 11.69], [0.61, 3.65, 12.28], [-5.18, 6.38, 12.28], [-3.43, 7.52, 13.15], [-5.04, 5.02, 13.15], [-0.84, 4.57, 14.0], [-3.74, 5.46, 14.0], [-4.88, 7.96, 14.61], [0.31, 2.07, 14.61], [-2.29, 5.02, 15.46], [1.61, 2.51, 15.46], [1.47, 3.88, 16.32], [-6.05, 6.15, 16.32], [-3.29, 6.15, 16.92], [-1.28, 3.88, 16.92], [-5.04, 5.02, 17.78], [-3.43, 7.52, 17.78], [-4.74, 7.08, 18.64], [0.16, 2.95, 18.64], [-6.5, 5.46, 19.24], [1.92, 4.57, 19.24], [1.61, 2.51, 20.1], [-2.29, 5.02, 20.1], [-0.14, 1.36, 20.99], [-4.44, 8.67, 20.99], [0.59, 3.68, 21.57], [-5.16, 6.35, 21.57], [-3.42, 7.48, 22.42], [-5.0, 5.0, 22.44], [-0.87, 4.59, 23.29], [-3.71, 5.44, 23.3], [-4.87, 7.85, 23.89], [0.29, 2.19, 23.89], [3.22, 5.01, 24.58], [1.61, 2.51, 24.82], [1.86, 3.88, 25.68], [-6.44, 6.15, 25.68], [-1.34, 1.08, 7.55], [-3.21, 8.94, 7.54], [0.47, 5.01, 8.6], [-1.14, 2.51, 8.33], [-2.49, 2.21, 9.29], [-2.1, 7.83, 9.31], [-0.97, 5.44, 9.98], [-3.61, 4.59, 9.99], [-3.9, 2.51, 10.8], [-0.0, 0.0, 10.84], [-2.42, 6.38, 11.69], [-2.15, 3.65, 11.69], [-4.91, 3.65, 12.28], [0.33, 6.38, 12.28], [-1.14, 2.51, 13.15], [0.47, 5.02, 13.15], [-6.35, 4.57, 14.0], [1.77, 5.46, 14.0], [-2.6, 2.95, 14.61], [-1.98, 7.08, 14.61], [3.22, 5.02, 15.46], [-3.9, 2.51, 15.46], [-4.04, 3.88, 16.32], [-0.54, 6.15, 16.32], [-1.0, 1.14, 16.92], [-3.57, 8.89, 16.92], [0.47, 5.02, 17.78], [-1.14, 2.51, 17.78], [-2.45, 2.07, 18.64], [-2.13, 7.96, 18.64], [-0.98, 5.46, 19.24], [-3.59, 4.57, 19.24], [-0.68, 7.52, 20.1], [3.22, 5.02, 20.1], [-2.42, 6.37, 20.98], [-2.16, 3.66, 20.97], [-4.88, 3.61, 21.62], [0.31, 6.42, 21.62], [-1.16, 2.55, 22.42], [0.43, 5.03, 22.44], [-6.33, 4.56, 23.29], [1.75, 5.47, 23.3], [-2.52, 2.94, 24.02], [-2.06, 7.09, 24.03], [-2.29, 5.01, 24.83], [-0.68, 7.52, 24.83], [-4.09, 3.97, 25.51], [-0.47, 6.06, 25.51], [-7.0, 6.25, 48.44], [-4.89, 6.67, 48.46], [-5.38, 8.76, 48.44], [-3.28, 9.18, 48.46], [-4.89, 6.67, 46.38], [-5.39, 8.76, 46.36], [-3.28, 9.18, 46.38], [-7.0, 6.25, 46.36], [-5.38, 8.76, 44.31], [-3.28, 9.18, 44.3], [-7.0, 6.25, 44.31], [-4.89, 6.67, 44.3], [-3.28, 9.18, 42.24], [-7.0, 6.25, 42.24], [-4.89, 6.67, 42.24], [-5.39, 8.76, 42.24], [-7.0, 6.26, 40.15], [-4.89, 6.67, 40.15], [-5.38, 8.76, 40.15], [-3.28, 9.18, 40.15], [-4.89, 6.68, 38.06], [-5.38, 8.77, 38.06], [-3.28, 9.18, 38.06], [-6.99, 6.26, 38.06], [-5.38, 8.77, 35.97], [-3.27, 9.19, 35.97], [-6.99, 6.26, 35.97], [-4.89, 6.68, 35.97], [-3.27, 9.19, 33.88], [-6.99, 6.27, 33.88], [-4.88, 6.68, 33.88], [-5.38, 8.77, 33.88], [-6.99, 6.27, 31.79], [-4.88, 6.68, 31.84], [-5.38, 8.77, 31.79], [-3.27, 9.19, 31.83], [-4.87, 6.66, 29.73], [2.41, 3.76, 29.77], [-6.49, 4.19, 29.72], [-6.98, 6.26, 29.76], [-2.8, 7.16, 27.73], [-3.3, 9.16, 27.68], [-4.45, 4.56, 27.45], [-4.8, 6.68, 27.73], [-1.8, 2.91, 48.44], [0.31, 3.33, 48.46], [-0.18, 5.42, 48.44], [1.92, 5.83, 48.46], [0.31, 3.33, 46.38], [-0.19, 5.42, 46.36], [1.92, 5.83, 46.38], [-1.8, 2.91, 46.36], [-0.18, 5.42, 44.31], [1.92, 5.83, 44.3], [-1.8, 2.91, 44.31], [0.31, 3.33, 44.3], [1.92, 5.83, 42.24], [-1.8, 2.91, 42.24], [0.31, 3.33, 42.24], [-0.19, 5.42, 42.24], [-1.8, 2.91, 40.15], [0.31, 3.33, 40.15], [-0.18, 5.42, 40.15], [1.92, 5.84, 40.15], [0.31, 3.33, 38.06], [-0.18, 5.42, 38.06], [1.92, 5.84, 38.06], [-1.79, 2.92, 38.06], [-0.18, 5.43, 35.97], [1.93, 5.84, 35.97], [-1.79, 2.92, 35.97], [0.31, 3.34, 35.97], [1.93, 5.85, 33.88], [-1.79, 2.92, 33.88], [0.32, 3.34, 33.88], [-0.18, 5.43, 33.88], [-1.79, 2.92, 31.81], [0.31, 3.34, 31.84], [-0.17, 5.43, 31.8], [1.92, 5.85, 31.83], [0.3, 3.36, 29.73], [-0.22, 5.42, 29.76], [1.92, 5.83, 29.72], [-1.81, 2.96, 29.77], [2.38, 3.76, 27.67], [-1.27, 0.86, 27.68], [-6.95, 6.27, 27.67], [0.23, 3.35, 27.73], [-4.4, 4.58, 48.44], [-2.29, 5.0, 48.46], [-2.78, 7.09, 48.44], [-0.68, 7.51, 48.46], [-2.29, 5.0, 46.38], [-2.79, 7.09, 46.36], [-0.68, 7.51, 46.38], [-4.4, 4.58, 46.36], [-2.78, 7.09, 44.31], [-0.68, 7.51, 44.3], [-4.4, 4.58, 44.31], [-2.29, 5.0, 44.3], [-0.68, 7.51, 42.24], [-4.4, 4.58, 42.24], [-2.29, 5.0, 42.24], [-2.79, 7.09, 42.24], [-4.4, 4.58, 40.15], [-2.29, 5.0, 40.15], [-2.78, 7.09, 40.15], [-0.68, 7.51, 40.15], [-2.29, 5.01, 38.06], [-2.78, 7.09, 38.06], [-0.68, 7.51, 38.06], [-4.39, 4.59, 38.06], [-2.78, 7.1, 35.97], [-0.67, 7.52, 35.97], [-4.39, 4.59, 35.97], [-2.29, 5.01, 35.97], [-0.67, 7.52, 33.88], [-4.39, 4.59, 33.88], [-2.28, 5.01, 33.88], [-2.78, 7.1, 33.88], [-4.39, 4.59, 31.8], [-2.28, 5.01, 31.86], [-2.78, 7.11, 31.81], [-0.67, 7.52, 31.84], [-2.28, 5.01, 29.82], [-2.76, 7.06, 29.77], [-0.67, 7.52, 29.74], [-4.35, 4.6, 29.75], [-0.11, 5.46, 27.44], [-3.89, 2.5, 27.78], [-1.77, 2.86, 27.73], [-2.29, 5.02, 27.04]], "relaxed_positions_A": [[-3.63, 6.09, 7.55], [-0.93, 3.93, 7.54], [-5.05, 5.01, 8.6], [-3.43, 7.52, 8.33], [-4.78, 7.23, 9.29], [0.19, 2.81, 9.31], [-6.48, 5.44, 9.98], [1.9, 4.59, 9.99], [1.61, 2.51, 10.8], [-2.29, 5.02, 10.84], [-0.13, 1.36, 11.69], [-4.44, 8.67, 11.69], [0.61, 3.65, 12.28], [-5.18, 6.38, 12.28], [-3.43, 7.52, 13.15], [-5.04, 5.02, 13.15], [-0.84, 4.57, 14.0], [-3.74, 5.46, 14.0], [-4.88, 7.96, 14.61], [0.31, 2.07, 14.61], [-2.29, 5.02, 15.46], [1.61, 2.51, 15.46], [1.47, 3.88, 16.32], [-6.05, 6.15, 16.32], [-3.29, 6.15, 16.92], [-1.28, 3.88, 16.92], [-5.04, 5.02, 17.78], [-3.43, 7.52, 17.78], [-4.74, 7.08, 18.64], [0.16, 2.95, 18.64], [-6.5, 5.46, 19.24], [1.92, 4.57, 19.24], [1.61, 2.51, 20.1], [-2.29, 5.02, 20.1], [-0.15, 1.37, 20.96], [-4.43, 8.66, 20.96], [0.61, 3.67, 21.56], [-5.18, 6.36, 21.55], [-3.42, 7.48, 22.43], [-5.02, 5.01, 22.43], [-0.85, 4.57, 23.29], [-3.71, 5.46, 23.27], [-4.86, 7.87, 23.9], [0.28, 2.18, 23.91], [3.24, 5.03, 24.62], [1.62, 2.53, 24.81], [1.79, 3.94, 25.63], [-6.35, 6.14, 25.64], [-1.34, 1.08, 7.55], [-3.21, 8.94, 7.54], [0.47, 5.01, 8.6], [-1.14, 2.51, 8.33], [-2.49, 2.21, 9.29], [-2.1, 7.83, 9.31], [-0.97, 5.44, 9.98], [-3.61, 4.59, 9.99], [-3.9, 2.51, 10.8], [-0.0, 0.0, 10.84], [-2.42, 6.38, 11.69], [-2.15, 3.65, 11.69], [-4.91, 3.65, 12.28], [0.33, 6.38, 12.28], [-1.14, 2.51, 13.15], [0.47, 5.02, 13.15], [-6.35, 4.57, 14.0], [1.77, 5.46, 14.0], [-2.6, 2.95, 14.61], [-1.98, 7.08, 14.61], [3.22, 5.02, 15.46], [-3.9, 2.51, 15.46], [-4.04, 3.88, 16.32], [-0.54, 6.15, 16.32], [-1.0, 1.14, 16.92], [-3.57, 8.89, 16.92], [0.47, 5.02, 17.78], [-1.14, 2.51, 17.78], [-2.45, 2.07, 18.64], [-2.13, 7.96, 18.64], [-0.98, 5.46, 19.24], [-3.59, 4.57, 19.24], [-0.68, 7.52, 20.1], [3.22, 5.02, 20.1], [-2.42, 6.38, 20.95], [-2.15, 3.65, 20.96], [-4.89, 3.63, 21.59], [0.31, 6.41, 21.6], [-1.16, 2.54, 22.43], [0.45, 5.03, 22.44], [-6.35, 4.57, 23.27], [1.78, 5.47, 23.27], [-2.54, 2.95, 23.98], [-2.05, 7.1, 23.98], [-2.26, 5.0, 24.82], [-0.69, 7.55, 24.82], [-4.12, 4.0, 25.47], [-0.49, 6.08, 25.49], [-7.0, 6.25, 48.38], [-4.9, 6.67, 48.4], [-5.39, 8.76, 48.38], [-3.28, 9.18, 48.4], [-4.9, 6.67, 46.32], [-5.39, 8.76, 46.3], [-3.28, 9.18, 46.32], [-7.0, 6.25, 46.3], [-5.39, 8.76, 44.25], [-3.28, 9.18, 44.24], [-7.0, 6.25, 44.25], [-4.9, 6.67, 44.23], [-3.28, 9.18, 42.18], [-7.0, 6.25, 42.18], [-4.9, 6.67, 42.18], [-5.39, 8.76, 42.18], [-7.0, 6.26, 40.09], [-4.89, 6.68, 40.09], [-5.39, 8.76, 40.09], [-3.28, 9.18, 40.09], [-4.89, 6.68, 38.0], [-5.39, 8.77, 38.0], [-3.28, 9.19, 38.0], [-7.0, 6.26, 38.0], [-5.38, 8.77, 35.91], [-3.28, 9.19, 35.91], [-7.0, 6.26, 35.91], [-4.89, 6.68, 35.91], [-3.28, 9.19, 33.82], [-6.99, 6.27, 33.82], [-4.89, 6.68, 33.82], [-5.38, 8.77, 33.82], [-7.0, 6.27, 31.75], [-4.9, 6.68, 31.75], [-5.37, 8.77, 31.75], [-3.25, 9.18, 31.75], [-4.85, 6.65, 29.69], [2.46, 3.75, 29.7], [-6.5, 4.2, 29.69], [-7.02, 6.27, 29.69], [-2.85, 7.29, 27.73], [-3.37, 9.23, 27.61], [-4.39, 4.52, 27.43], [-4.69, 6.63, 27.67], [-1.8, 2.91, 48.38], [0.3, 3.33, 48.4], [-0.19, 5.42, 48.38], [1.92, 5.84, 48.4], [0.3, 3.33, 46.32], [-0.19, 5.42, 46.3], [1.92, 5.84, 46.32], [-1.8, 2.91, 46.3], [-0.19, 5.42, 44.25], [1.92, 5.84, 44.24], [-1.8, 2.91, 44.25], [0.3, 3.33, 44.23], [1.92, 5.84, 42.18], [-1.8, 2.91, 42.18], [0.3, 3.33, 42.18], [-0.19, 5.42, 42.18], [-1.8, 2.91, 40.09], [0.31, 3.33, 40.09], [-0.19, 5.42, 40.09], [1.92, 5.84, 40.09], [0.31, 3.33, 38.0], [-0.19, 5.42, 38.0], [1.92, 5.84, 38.0], [-1.8, 2.92, 38.0], [-0.18, 5.43, 35.91], [1.92, 5.85, 35.91], [-1.8, 2.92, 35.91], [0.31, 3.34, 35.91], [1.92, 5.85, 33.82], [-1.79, 2.92, 33.82], [0.31, 3.34, 33.82], [-0.18, 5.43, 33.82], [-1.8, 2.93, 31.75], [0.3, 3.35, 31.75], [-0.19, 5.43, 31.73], [1.92, 5.85, 31.73], [0.31, 3.35, 29.7], [-0.23, 5.4, 29.62], [1.89, 5.86, 29.65], [-1.87, 2.99, 29.66], [2.33, 3.8, 27.63], [-1.32, 0.92, 27.62], [-6.87, 6.26, 27.64], [0.35, 3.28, 27.71], [-4.4, 4.58, 48.38], [-2.3, 5.0, 48.4], [-2.79, 7.09, 48.38], [-0.68, 7.51, 48.4], [-2.3, 5.0, 46.32], [-2.79, 7.09, 46.3], [-0.68, 7.51, 46.32], [-4.4, 4.58, 46.3], [-2.79, 7.09, 44.25], [-0.68, 7.51, 44.24], [-4.4, 4.58, 44.25], [-2.3, 5.0, 44.23], [-0.68, 7.51, 42.18], [-4.4, 4.58, 42.18], [-2.3, 5.0, 42.18], [-2.79, 7.09, 42.18], [-4.4, 4.59, 40.09], [-2.29, 5.0, 40.09], [-2.79, 7.09, 40.09], [-0.68, 7.51, 40.09], [-2.29, 5.01, 38.0], [-2.79, 7.1, 38.0], [-0.68, 7.51, 38.0], [-4.4, 4.59, 38.0], [-2.78, 7.1, 35.91], [-0.68, 7.52, 35.91], [-4.4, 4.59, 35.91], [-2.29, 5.01, 35.91], [-0.68, 7.52, 33.82], [-4.39, 4.6, 33.82], [-2.29, 5.01, 33.82], [-2.78, 7.1, 33.82], [-4.39, 4.59, 31.74], [-2.3, 5.01, 31.78], [-2.78, 7.09, 31.77], [-0.66, 7.51, 31.76], [-2.28, 4.99, 29.66], [-2.76, 7.01, 29.74], [-0.69, 7.52, 29.69], [-4.37, 4.59, 29.64], [-0.16, 5.51, 27.43], [-4.09, 2.47, 27.72], [-1.62, 2.89, 27.62], [-2.1, 4.67, 26.87]], "largest_force_eV_per_A": 0.075}, "notes_on_the_results": {"warnings": ["CoO's d shells can be filled in several ways of nearly equal energy, and no lower one was sought, in the bulk or in a slab. Its gap and the work are less sure for that."]}, "run_times": ["structure search with the learned potential PET-MAD and D3 (228 atoms): 611 s on 16 vCPUs (AMD EPYC).", "r²SCAN+rVV10 potentials and edges of a bulk crystal in our DFT code, 2 runs (4 to 12 atoms): 7 to 25 s each on 16 vCPUs (AMD EPYC).", "HSE06 band edges of a bulk crystal in our DFT code, 2 runs (4 to 12 atoms): 16 to 29 s each on 16 vCPUs (Intel Xeon).", "r²SCAN+rVV10 relaxation of a slab in our DFT code, 3 runs (228 atoms): 2,276 to 4,552 s each on 60 vCPUs (Intel Xeon).", "r²SCAN+rVV10 single point of a slab in our DFT code (228 atoms): 1,075 s on 60 vCPUs (Intel Xeon).", "r²SCAN+rVV10 relaxation of a slab in our DFT code, 2 runs (96 to 132 atoms): 73 to 643 s each on 16 vCPUs (AMD EPYC, Intel Xeon).", "r²SCAN+rVV10 single point of a slab in our DFT code, 2 runs (96 to 132 atoms): 24 to 340 s each on 16 vCPUs (AMD EPYC, Intel Xeon)."]}